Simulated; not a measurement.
{"material": "F-43m YNiSb(110) on I4/mmm La₂O₂Te(103)", "family": "junctions of semiconductors and insulators", "design": {"substrate": "La2O2Te", "film": "YNiSb", "fit": 1}, "method": "One abrupt interface between two stoichiometric slabs in vacuum, at 0 K, with the film strained to the substrate. Indices are on the axes of each space group's standard setting. Each crystal was relaxed beforehand in r²SCAN+rVV10 in VASP. The learned potential PET-MAD ranked its faces and endings, and with D3 chose the arrangement, and but for magnetic metals and some other magnets set the film's thinning and inner displacements and each slab's far face, which DFT holds as they are. r²SCAN+rVV10 in our DFT code (PAW, 480 eV, dipole correction) relaxed up to 6 Å on each side of the interface, and the same atoms of each slab alone, for up to three pairs of endings. The values are those of the pair with the highest work of separation less the cost of its two cuts, which is the potential's less what the bare slabs gain in DFT. Band edges are those of the unstrained bulk crystals in HSE06, plus any spin–orbit shift from r²SCAN in VASP, lined up by the atoms' potentials in each slab's middle, and followed to the interface along any field there.", "check_against_measurements": {"summary": "The valence offsets were compared with published measurements on 103 pairs, whatever face was measured, and the conduction offsets on 40, many of them derived from measured gaps. They were 0.91 and 0.93 eV off (root mean square). Half of the valence offsets were within 0.38 eV, but 19 missed by over 1 eV, and the worst by 3.9 eV. Sorted afterwards, those with a face that is said to be made neutral by a partly filled plane, or with a warning of a field, did no better than predicting no change, and those with a gap of over 6 eV were about 1.2 eV off. The work and the dipole are unchecked. About a fifth of the library was added after this comparison: most of its magnets, ordered alloys and semimetals, every crystal of over 24 atoms, and those with Pr, Nd or a noble gas.", "properties": {"valence offset": {"bar": "missed, with a mean error in a change of 0.92 eV, against a bar of 0.35 and 1.76 for predicting no change", "least_change_taken_as_resolved": "0.95 eV"}, "conduction offset": {"bar": "missed, with a mean error in a change of 0.70 eV, against a bar of 0.35 and 1.42 for predicting no change", "least_change_taken_as_resolved": "0.95 eV"}}}, "known_limit": "Our DFT code often warns that a k-mesh, which is shifted off Γ, lacks the crystal's symmetry. For 107 bulk crystals with that warning, the HSE06 gaps were within 0.1 eV of VASP's. Its effect on the slabs is untested.", "warnings": ["Nothing tests how far the two crystals would react in time, or whether this interface could be grown. Other faces, endings or oxygen contents can give very different values."], "substrate": {"formula": "La2O2Te", "space_group": "I4/mmm", "lattice_lengths_A": [4.113, 4.113, 13.07], "face": "(103)", "cells_in_the_ending": 1, "outer_planes_before_relaxing": "O, La₂Te at 0.7 Å, O at 1.5 Å, O at 3.0 Å", "on_the_relaxed_bare_face": "each element's outermost atom lies at a depth of 0.0 Å for O, 0.7 Å for Te and 0.7 Å for La", "hse06_gap_eV": 2.62, "r2scan_rvv10_gap_without_spin_orbit_coupling_eV": 2.46, "spin_orbit_coupling_included": true, "bare_ionisation_energy_eV": 4.29, "bare_electron_affinity_eV": 1.67}, "film": {"formula": "YNiSb", "space_group": "F-43m", "lattice_lengths_A": [6.312, 6.312, 6.312], "face": "(110)", "cells_in_the_ending": 1, "outer_planes_before_relaxing": "YNiSb, YNiSb at 2.2 Å", "on_the_relaxed_bare_face": "each element's outermost atom lies at a depth of 0.0 Å for Sb, 0.1 Å for Y and 0.3 Å for Ni", "note": "The lattice lengths are the unstrained crystal's, and the bare levels the strained film's.", "hse06_gap_eV": 0.4, "r2scan_rvv10_gap_without_spin_orbit_coupling_eV": 0.4, "spin_orbit_coupling_included": true, "bare_ionisation_energy_eV": 3.79, "bare_electron_affinity_eV": 3.39}, "fit": "4 cells of YNiSb(110) on 3 of La₂O₂Te(103), with [1-11] along [3-3-1], in 110.9 Å² and 225 atoms; the film is strained by +0.7% and −2.3% in the plane and +0.5% along its normal", "values": {"valence_offset_eV": 1.01, "conduction_offset_eV": -1.21, "work_of_separation_J_per_m2": 0.94, "shortest_distance_across_A": 2.23, "interface_dipole_eV": 0.5, "alignment": "straddling (type I), with the lower conduction edge in YNiSb and the higher valence edge in YNiSb"}, "standard_errors": {}, "definitions": {"valence_offset_eV": "The film's valence edge less the substrate's.", "conduction_offset_eV": "The film's conduction edge less the substrate's.", "work_of_separation_J_per_m2": "The energy to part the interface into two relaxed slabs, with the film still strained.", "shortest_distance_across_A": "The shortest distance between an atom of the substrate and one of the film.", "interface_dipole_eV": "How far joining raises the film's levels against the substrate's, from where a common vacuum level puts them."}, "search": ["the learned potential PET-MAD, with D3's dispersion, relaxed 32 placings, and has a work of separation of 1.00 J/m² for this one", "La₂O₂Te ends, before relaxing and in one cell of its face, in O, La₂Te at 0.7 Å, O at 1.5 Å, O at 3.0 Å", "YNiSb ends, before relaxing and in one cell of its face, in YNiSb, YNiSb at 2.2 Å"], "other_endings": [], "bonding": "shortest distance across 2.23 Å (Y–O, the film's atom first); contacts within 1.17 times their covalent radii and 0.7 Å of both atoms' shortest: Y–O 1.8 per nm² at 2.23 Å, Y–Te 1.8 per nm² at 3.14–3.19 Å, Sb–La 2.7 per nm² at 3.21–4.02 Å, Ni–La 2.7 per nm² at 3.35–3.44 Å", "structure": {"cell_A": [[-6.17, -8.987, 0.0], [6.17, -8.987, 0.0], [0.0, 0.0, 56.0]], "symbols": "O La Te La O O La Te La O O La Te La O O La Te La O O La Te La O O La Te La O O La Te La O O La Te La O O La Te La O O La Te La O O La Te La O O La Te La O O La Te La O O La Te La O O La Te La O O La Te La O O La Te La O O La Te La O O La Te La O O La Te La O O La Te La O Y Ni Sb Y Ni Sb Y Ni Sb Y Ni Sb Y Ni Sb Y Ni Sb Y Ni Sb Y Ni Sb Y Ni Sb Y Ni Sb Y Ni Sb Y Ni Sb Y Ni Sb Y Ni Sb Y Ni Sb Y Ni Sb Y Ni Sb Y Ni Sb Y Ni Sb Y Ni Sb Y Ni Sb Y Ni Sb Y Ni Sb Y Ni Sb Y Ni Sb Y Ni Sb Y Ni Sb Y Ni Sb Y Ni Sb Y Ni Sb Y Ni Sb Y Ni Sb Y Ni Sb Y Ni Sb Y Ni Sb Y Ni Sb Y Ni Sb Y Ni Sb Y Ni Sb Y Ni Sb", "substrate_atoms": 105, "positions_from_the_learned_potential_A": [[0.0, -4.94, 7.01], [-0.0, -7.22, 7.68], [-0.01, -1.06, 7.68], [-2.06, -4.08, 7.71], [-2.06, -6.32, 8.43], [0.0, -7.66, 9.94], [4.11, -9.98, 10.55], [0.0, -3.89, 10.62], [-2.06, -6.81, 10.78], [-0.0, -0.09, 11.41], [4.11, -10.47, 12.88], [-2.06, -3.76, 13.56], [0.0, -6.68, 13.63], [0.0, -0.61, 13.7], [0.0, -2.89, 14.38], [-2.06, -4.3, 15.88], [-2.06, -6.59, 16.55], [4.11, -9.5, 16.62], [0.0, -3.44, 16.7], [0.0, -5.72, 17.37], [-2.06, -7.13, 18.87], [-0.0, -0.42, 19.54], [-2.06, -3.34, 19.61], [0.0, -6.26, 19.69], [-0.0, -8.54, 20.36], [0.01, -0.93, 21.87], [0.01, -3.19, 22.52], [-2.07, -6.14, 22.66], [4.09, -9.05, 22.66], [4.09, -11.35, 23.37], [-0.04, -3.65, 24.82], [0.06, -6.04, 25.29], [-1.95, -8.94, 25.59], [4.12, -11.8, 25.65], [-1.75, -5.14, 26.51], [-2.06, -13.93, 7.01], [4.11, -7.22, 7.68], [-2.06, -10.05, 7.68], [2.05, -4.08, 7.71], [2.06, -6.32, 8.43], [4.11, -7.66, 9.94], [-4.12, -9.98, 10.55], [-2.06, -12.88, 10.62], [2.06, -6.81, 10.78], [-2.06, -9.07, 11.41], [-4.11, -10.47, 12.88], [2.06, -3.76, 13.56], [4.11, -6.68, 13.63], [-2.06, -9.6, 13.7], [-2.06, -11.88, 14.38], [2.06, -4.3, 15.88], [2.06, -6.59, 16.55], [-4.11, -9.5, 16.62], [-2.06, -12.42, 16.7], [-2.06, -14.7, 17.37], [2.06, -7.13, 18.87], [-2.06, -9.41, 19.54], [2.06, -3.34, 19.61], [4.11, -6.26, 19.69], [4.11, -8.54, 20.36], [-2.07, -9.92, 21.87], [-2.07, -12.17, 22.54], [2.06, -6.14, 22.48], [-4.11, -9.02, 22.7], [-4.12, -11.29, 23.38], [-2.03, -12.63, 24.87], [4.03, -5.97, 25.33], [2.05, -8.93, 25.34], [-4.15, -11.82, 25.73], [2.02, -5.16, 25.74], [2.06, -13.93, 7.01], [-4.12, -7.22, 7.68], [2.05, -10.05, 7.68], [-0.01, -13.07, 7.71], [-0.0, -15.3, 8.43], [-4.11, -7.66, 9.94], [-0.0, -9.98, 10.55], [2.06, -12.88, 10.62], [-0.0, -15.8, 10.78], [2.06, -9.07, 11.41], [0.0, -10.47, 12.88], [-0.0, -12.75, 13.56], [-4.11, -6.68, 13.63], [2.06, -9.6, 13.7], [2.06, -11.88, 14.38], [0.0, -13.29, 15.88], [-0.0, -15.57, 16.55], [-0.0, -9.5, 16.62], [2.06, -12.42, 16.7], [2.06, -14.7, 17.37], [-0.0, -16.12, 18.87], [2.06, -9.41, 19.54], [0.0, -12.33, 19.61], [-4.11, -6.26, 19.69], [-4.11, -8.54, 20.36], [2.06, -9.99, 21.81], [2.06, -12.24, 22.54], [0.0, -15.11, 22.66], [0.02, -9.07, 22.65], [0.04, -11.36, 23.35], [2.09, -12.84, 25.03], [-4.08, -5.99, 25.98], [6.04, -8.89, 25.63], [0.05, -11.82, 25.66], [-0.26, -14.1, 26.5], [2.17, -7.09, 48.93], [3.84, -9.33, 48.75], [-0.92, -16.08, 48.99], [5.31, -9.33, 46.67], [0.69, -7.09, 46.68], [2.21, -9.33, 46.69], [2.22, -7.09, 44.44], [3.76, -9.33, 44.44], [-0.87, -16.07, 44.44], [5.3, -9.33, 42.2], [0.67, -7.09, 42.2], [2.22, -9.33, 42.2], [2.22, -7.09, 39.96], [3.76, -9.33, 39.96], [-0.87, -16.07, 39.96], [5.3, -9.33, 37.72], [0.67, -7.09, 37.72], [2.22, -9.33, 37.72], [2.22, -7.09, 35.47], [3.76, -9.33, 35.47], [-0.87, -16.07, 35.47], [5.31, -9.34, 33.23], [0.67, -7.08, 33.25], [2.23, -9.32, 33.26], [2.23, -7.08, 31.01], [3.78, -9.33, 31.0], [-0.89, -16.07, 30.98], [5.29, -9.31, 28.65], [0.76, -7.1, 28.91], [2.16, -9.35, 28.79], [-4.0, -11.58, 48.93], [-2.33, -13.83, 48.75], [-0.92, -11.58, 48.99], [-0.86, -13.83, 46.67], [0.69, -2.59, 46.68], [2.21, -4.84, 46.69], [-3.95, -11.58, 44.44], [-2.41, -13.83, 44.44], [-0.87, -11.58, 44.44], [-0.87, -13.83, 42.2], [0.67, -2.59, 42.2], [2.22, -4.84, 42.2], [-3.95, -11.58, 39.96], [-2.41, -13.83, 39.96], [-0.87, -11.58, 39.96], [-0.87, -13.83, 37.72], [0.67, -2.59, 37.72], [2.22, -4.84, 37.72], [-3.95, -11.58, 35.47], [-2.41, -13.83, 35.47], [-0.87, -11.58, 35.47], [-0.86, -13.82, 33.23], [0.66, -2.59, 33.25], [2.23, -4.84, 33.25], [-3.98, -11.6, 31.0], [-2.4, -13.82, 31.02], [-0.91, -11.56, 30.96], [-0.83, -13.84, 28.63], [0.66, -2.64, 28.84], [2.19, -4.86, 28.75], [-4.0, -7.09, 48.93], [-2.33, -9.33, 48.75], [-0.92, -7.09, 48.99], [-0.86, -9.33, 46.67], [0.69, -16.07, 46.68], [-3.96, -9.33, 46.69], [-3.95, -7.09, 44.44], [-2.41, -9.33, 44.44], [-0.87, -7.09, 44.44], [-0.87, -9.33, 42.2], [0.67, -16.07, 42.2], [-3.95, -9.33, 42.2], [-3.95, -7.09, 39.96], [-2.41, -9.33, 39.96], [-0.87, -7.09, 39.96], [-0.87, -9.33, 37.72], [0.67, -16.07, 37.72], [-3.95, -9.33, 37.72], [-3.95, -7.09, 35.47], [-2.41, -9.33, 35.47], [-0.87, -7.09, 35.47], [-0.86, -9.33, 33.23], [0.66, -16.08, 33.26], [-3.94, -9.35, 33.26], [-3.95, -7.11, 31.05], [-2.39, -9.34, 31.0], [-0.88, -7.09, 30.96], [-0.97, -9.26, 28.58], [0.82, -16.09, 28.96], [-4.03, -9.37, 28.85], [2.17, -11.58, 48.93], [-2.33, -4.84, 48.75], [-0.92, -2.59, 48.99], [-0.86, -4.84, 46.67], [0.69, -11.58, 46.68], [2.21, -13.83, 46.69], [2.22, -11.58, 44.44], [-2.41, -4.84, 44.44], [-0.87, -2.59, 44.44], [-0.87, -4.84, 42.2], [0.67, -11.58, 42.2], [2.22, -13.83, 42.2], [2.22, -11.58, 39.96], [-2.41, -4.84, 39.96], [-0.87, -2.59, 39.96], [-0.87, -4.84, 37.72], [0.67, -11.58, 37.72], [2.22, -13.83, 37.72], [2.22, -11.58, 35.47], [-2.41, -4.84, 35.47], [-0.87, -2.59, 35.47], [-0.86, -4.84, 33.23], [0.66, -11.57, 33.26], [2.23, -13.83, 33.26], [2.2, -11.54, 31.06], [-2.4, -4.84, 31.03], [-0.9, -2.62, 30.94], [-1.0, -4.91, 28.59], [0.65, -11.48, 28.89], [2.13, -13.74, 28.94]], "relaxed_positions_A": [[0.0, -4.94, 7.01], [-0.0, -7.22, 7.68], [-0.01, -1.06, 7.68], [-2.06, -4.08, 7.71], [-2.06, -6.32, 8.43], [0.0, -7.66, 9.94], [4.11, -9.98, 10.55], [0.0, -3.89, 10.62], [-2.06, -6.81, 10.78], [-0.0, -0.09, 11.41], [4.11, -10.47, 12.88], [-2.06, -3.76, 13.56], [0.0, -6.68, 13.63], [0.0, -0.61, 13.7], [0.0, -2.89, 14.38], [-2.06, -4.3, 15.88], [-2.06, -6.59, 16.55], [4.11, -9.5, 16.62], [0.0, -3.44, 16.7], [0.0, -5.72, 17.37], [-2.06, -7.13, 18.87], [0.0, -0.42, 19.54], [-2.06, -3.34, 19.61], [0.0, -6.26, 19.69], [0.0, -8.54, 20.36], [0.01, -0.94, 21.88], [0.01, -3.21, 22.54], [-2.08, -6.16, 22.66], [4.08, -9.08, 22.67], [4.08, -11.38, 23.37], [-0.06, -3.67, 24.85], [0.04, -6.08, 25.29], [-1.96, -8.97, 25.66], [4.12, -11.81, 25.68], [-1.73, -5.17, 26.58], [-2.06, -13.93, 7.01], [4.11, -7.22, 7.68], [-2.06, -10.05, 7.68], [2.05, -4.08, 7.71], [2.06, -6.32, 8.43], [4.11, -7.66, 9.94], [-4.12, -9.98, 10.55], [-2.06, -12.88, 10.62], [2.06, -6.81, 10.78], [-2.06, -9.07, 11.41], [-4.11, -10.47, 12.88], [2.06, -3.76, 13.56], [4.11, -6.68, 13.63], [-2.06, -9.6, 13.7], [-2.06, -11.88, 14.38], [2.06, -4.3, 15.88], [2.06, -6.59, 16.55], [-4.11, -9.5, 16.62], [-2.06, -12.42, 16.7], [-2.06, -14.7, 17.37], [2.06, -7.13, 18.87], [-2.06, -9.41, 19.54], [2.06, -3.34, 19.61], [4.11, -6.26, 19.69], [4.11, -8.54, 20.36], [-2.08, -9.95, 21.87], [-2.08, -12.21, 22.56], [2.06, -6.12, 22.46], [-4.12, -9.04, 22.72], [-4.12, -11.31, 23.41], [-2.03, -12.68, 24.9], [4.02, -6.03, 25.42], [2.02, -8.95, 25.28], [-4.15, -11.87, 25.74], [1.99, -5.21, 25.76], [2.06, -13.93, 7.01], [-4.12, -7.22, 7.68], [2.05, -10.05, 7.68], [-0.01, -13.07, 7.71], [-0.0, -15.3, 8.43], [-4.11, -7.66, 9.94], [-0.0, -9.98, 10.55], [2.06, -12.88, 10.62], [-0.0, -15.8, 10.78], [2.06, -9.07, 11.41], [0.0, -10.47, 12.88], [0.0, -12.75, 13.56], [-4.11, -6.68, 13.63], [2.06, -9.6, 13.7], [2.06, -11.88, 14.38], [0.0, -13.29, 15.88], [0.0, -15.57, 16.55], [0.0, -9.5, 16.62], [2.06, -12.42, 16.7], [2.06, -14.7, 17.37], [0.0, -16.12, 18.87], [2.06, -9.41, 19.54], [0.0, -12.33, 19.61], [-4.11, -6.26, 19.69], [-4.11, -8.54, 20.36], [2.06, -10.02, 21.8], [2.06, -12.27, 22.57], [-0.0, -15.15, 22.7], [0.02, -9.11, 22.65], [0.02, -11.41, 23.36], [2.08, -12.87, 25.06], [-4.08, -5.99, 26.05], [6.05, -8.93, 25.68], [0.02, -11.84, 25.68], [-0.23, -14.15, 26.57], [2.2, -7.11, 48.98], [3.86, -9.36, 48.8], [-0.9, -16.1, 49.04], [5.33, -9.36, 46.72], [0.72, -7.12, 46.73], [2.23, -9.36, 46.75], [2.24, -7.11, 44.49], [3.78, -9.36, 44.49], [-0.85, -16.1, 44.49], [5.32, -9.36, 42.25], [0.7, -7.11, 42.25], [2.24, -9.36, 42.25], [2.24, -7.11, 40.01], [3.78, -9.36, 40.01], [-0.85, -16.1, 40.01], [5.32, -9.36, 37.77], [0.7, -7.11, 37.77], [2.24, -9.36, 37.77], [2.24, -7.11, 35.53], [3.78, -9.36, 35.53], [-0.85, -16.1, 35.53], [5.34, -9.37, 33.28], [0.69, -7.11, 33.29], [2.25, -9.34, 33.31], [2.23, -7.12, 31.03], [3.83, -9.37, 31.08], [-0.87, -16.1, 31.03], [5.32, -9.33, 28.71], [0.78, -7.12, 28.95], [2.2, -9.43, 28.84], [-3.97, -11.61, 48.98], [-2.31, -13.86, 48.8], [-0.9, -11.61, 49.04], [-0.84, -13.86, 46.72], [0.72, -2.62, 46.73], [2.23, -4.87, 46.75], [-3.93, -11.61, 44.49], [-2.39, -13.85, 44.49], [-0.85, -11.61, 44.49], [-0.85, -13.85, 42.25], [0.7, -2.62, 42.25], [2.24, -4.87, 42.25], [-3.93, -11.61, 40.01], [-2.39, -13.85, 40.01], [-0.85, -11.61, 40.01], [-0.85, -13.85, 37.77], [0.7, -2.62, 37.77], [2.24, -4.87, 37.77], [-3.93, -11.61, 35.53], [-2.39, -13.85, 35.53], [-0.85, -11.61, 35.53], [-0.84, -13.85, 33.27], [0.69, -2.62, 33.3], [2.25, -4.88, 33.3], [-3.95, -11.63, 31.07], [-2.37, -13.85, 31.08], [-0.9, -11.6, 30.99], [-0.82, -13.88, 28.7], [0.68, -2.63, 28.9], [2.23, -4.86, 28.79], [-3.97, -7.11, 48.98], [-2.31, -9.36, 48.8], [-0.9, -7.12, 49.04], [-0.84, -9.36, 46.72], [0.72, -16.1, 46.73], [-3.94, -9.36, 46.75], [-3.93, -7.11, 44.49], [-2.39, -9.36, 44.49], [-0.85, -7.11, 44.49], [-0.85, -9.36, 42.25], [0.7, -16.1, 42.25], [-3.93, -9.36, 42.25], [-3.93, -7.11, 40.01], [-2.39, -9.36, 40.01], [-0.85, -7.11, 40.01], [-0.85, -9.36, 37.77], [0.7, -16.1, 37.77], [-3.93, -9.36, 37.77], [-3.93, -7.11, 35.53], [-2.39, -9.36, 35.53], [-0.85, -7.11, 35.53], [-0.84, -9.36, 33.27], [0.68, -16.1, 33.31], [-3.92, -9.37, 33.3], [-3.92, -7.13, 31.11], [-2.35, -9.38, 31.04], [-0.86, -7.11, 31.0], [-0.92, -9.3, 28.66], [0.83, -16.12, 29.04], [-4.01, -9.4, 28.9], [2.2, -11.61, 48.98], [-2.31, -4.87, 48.8], [-0.9, -2.62, 49.04], [-0.84, -4.87, 46.72], [0.72, -11.61, 46.73], [2.23, -13.85, 46.75], [2.24, -11.61, 44.49], [-2.39, -4.87, 44.49], [-0.85, -2.62, 44.49], [-0.85, -4.87, 42.25], [0.7, -11.61, 42.25], [2.24, -13.85, 42.25], [2.24, -11.61, 40.01], [-2.39, -4.87, 40.01], [-0.85, -2.62, 40.01], [-0.85, -4.87, 37.77], [0.7, -11.61, 37.77], [2.24, -13.85, 37.77], [2.24, -11.61, 35.53], [-2.39, -4.87, 35.53], [-0.85, -2.62, 35.53], [-0.83, -4.86, 33.27], [0.68, -11.6, 33.32], [2.25, -13.85, 33.31], [2.23, -11.57, 31.14], [-2.35, -4.86, 31.08], [-0.88, -2.63, 30.99], [-0.97, -4.92, 28.66], [0.68, -11.55, 28.95], [2.14, -13.77, 29.02]], "largest_force_eV_per_A": 0.055}, "run_times": ["structure search with the learned potential PET-MAD and D3 (225 atoms): 348 s on 16 vCPUs (AMD EPYC).", "r²SCAN+rVV10 potentials and edges of a bulk crystal in our DFT code, 2 runs (3 to 5 atoms): 6 to 7 s each on 16 vCPUs (AMD EPYC, Intel Xeon).", "HSE06 band edges of a bulk crystal in our DFT code, 2 runs (3 to 5 atoms): 7 to 17 s each on 16 vCPUs (AMD EPYC, Intel Xeon).", "r²SCAN+rVV10 relaxation of a slab in our DFT code, 3 runs (105 to 225 atoms): 107 to 2,010 s each on 16 vCPUs (AMD EPYC, Intel Xeon).", "r²SCAN+rVV10 single point of a slab in our DFT code, 3 runs (105 to 225 atoms): 58 to 557 s each on 16 vCPUs (AMD EPYC, Intel Xeon)."]}